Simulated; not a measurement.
{"property": "energy of a planar fault", "host": "CdTe", "host_structure": "zinc-blende", "fault": "antiphase boundary on (1 1 0)", "condition": "2×10²⁰ free holes per cm³", "series": ["The antiphase boundary on (1 1 0) in zinc-blende CdTe, by free carriers"], "definition": "The energy is the excess over the perfect crystal, for each unit of the fault's area. The two elements change places across the boundary, so that as built like atoms bond, as many of each. As it relaxed, its two sides moved 0.8 Å sideways from the ideal structure's. The carriers have a uniform background of opposite charge in place of dopants, in the neutral crystal's lattice. The smearing weakens their binding, and a deep level can draw only on the carriers of this short cell.", "method": "r²SCAN, with plane waves and PAW, in a periodic cell of 52 atoms with no vacuum, and two boundaries in its 61 Å. Its structure was searched for in the unstrained neutral crystal. The learned potential PET-MAD relaxed 4 shaken starts, and 4 in cells doubled in the plane. r²SCAN relaxed the ideal structure, the potential's lowest and a shake of the best, with the atoms and the cell's third vector free. No atom was added or removed. The best was then shaken and relaxed again with the free carriers, so a quite different form that this favours would be missed. The plane waves faded out smoothly about a cutoff of 390 eV, with Gaussian smearing of 0.1 eV, and energies are taken to zero width. It was relaxed on 11×8×1 k-points, and its energy is on 22×16×2. The DFT code's search for lower electronic states ran on each final structure, on the coarser mesh, and included magnetic ones. HSE06, PBEsol and LDA repeated it as single points on r²SCAN's structures, at 300, 300 and 300 eV. The structures were scaled by 0.990 for PBEsol and 0.977 for LDA, which brings the pure host to that functional's own volume. HSE06 took the coarser mesh, and its energies add r²SCAN's change from that to the finer one. There is no spin–orbit coupling, and no vibration or temperature. Neighbours are listed out to 3.46 Å, or to 1.22 times the nearest one's distance if that is more.", "known_errors": "Boundaries of this sort haven't been checked against measurements. Cells half as long again moved 14 faults' energies by 1.2 mJ/m² (0.5%) on average, and at most by 9 (2.5%). A search with about three times the starts changed none of 19 boundaries drawn at random. The effect of strain or of carriers hasn't been checked against measurements.", "fault_energy_mJ_per_m2": {"r2SCAN": 929, "HSE06": 943, "PBEsol": 849, "LDA": 883}, "agreement": "The methods agree on the sign. They span 94, or 10% of their mean size.", "at_the_fault_r2SCAN": {"energy_for_each_cell_of_the_plane_meV": 1762.6, "area_of_that_cell_ang2": 30.41, "on_the_coarser_mesh_mJ_per_m2": 929, "expansion_along_the_normal_ang": 0.12, "nearest_inequivalent_atoms": [{"element": "Te", "height_ang": -3.58, "neighbours_ang": "2 Cd at 2.819, 1 Cd at 2.837, 1 Cd at 2.876", "bader_charge_e": -0.61}, {"element": "Cd", "height_ang": -3.54, "neighbours_ang": "2 Te at 2.819, 1 Te at 2.846, 1 Te at 2.949", "bader_charge_e": 0.62}, {"element": "Te", "height_ang": -1.26, "neighbours_ang": "1 Te at 2.791, 2 Cd at 2.950, 1 Cd at 2.955", "bader_charge_e": -0.32}, {"element": "Cd", "height_ang": -1.0, "neighbours_ang": "1 Cd at 2.664, 1 Te at 2.876, 2 Te at 2.953", "bader_charge_e": 0.36}]}, "perfect_crystal_r2SCAN": {"space_group": "F-43m (216)", "unstrained_cell_to_which_the_indices_refer": {"a_ang": 6.558, "b_ang": 6.558, "c_ang": 6.558, "alpha": 90.0, "beta": 90.0, "gamma": 90.0}, "bulk_modulus_at_fixed_shape_and_sites_GPa": 40, "unstrained_gap_eV": 1.17, "atoms": [{"element": "Cd", "neighbours_ang": "4 Te at 2.839", "bader_charge_e": 0.62}, {"element": "Te", "neighbours_ang": "4 Cd at 2.839", "bader_charge_e": -0.61}]}, "structure_r2SCAN": {"space_group": "P2_1/m (11)", "cell_ang": [[4.637, 0.0, 0.0], [0.0, 6.558, 0.0], [0.0, 0.0, 60.52]], "atoms_ang": ["Cd 2.325 3.650 1.044", "Te 0.006 5.287 1.033", "Cd 0.006 0.380 3.331", "Te 2.325 2.016 3.375", "Cd 2.325 3.651 5.697", "Te 0.006 5.288 5.650", "Cd 0.005 0.390 7.927", "Te 2.324 2.024 8.044", "Cd 2.328 3.741 10.312", "Te 0.008 5.344 10.267", "Cd -0.006 0.056 12.847", "Te 2.315 1.866 12.588", "Te 2.324 3.052 15.114", "Cd 0.008 4.862 14.855", "Te -0.006 -0.426 17.435", "Cd 2.311 1.177 17.390", "Te 2.315 2.894 19.659", "Cd -0.003 4.528 19.775", "Te -0.004 -0.370 22.052", "Cd 2.314 1.267 22.005", "Te 2.315 2.902 24.328", "Cd -0.004 4.538 24.371", "Te -0.004 -0.369 26.669", "Cd 2.314 1.268 26.658", "Te 2.314 2.904 28.981", "Cd -0.004 4.541 28.981", "Te -0.004 -0.369 31.293", "Cd 2.314 1.268 31.304", "Te 2.315 2.902 33.635", "Cd -0.004 4.538 33.591", "Te -0.004 -0.370 35.910", "Cd 2.314 1.267 35.957", "Te 2.315 2.894 38.304", "Cd -0.003 4.528 38.187", "Te -0.006 -0.426 40.527", "Cd 2.311 1.177 40.572", "Te 2.324 3.052 42.848", "Cd 0.008 4.862 43.107", "Cd -0.006 0.056 45.115", "Te 2.315 1.866 45.374", "Cd 2.328 3.741 47.650", "Te 0.008 5.344 47.695", "Cd 0.005 0.390 50.035", "Te 2.324 2.024 49.919", "Cd 2.325 3.651 52.265", "Te 0.006 5.288 52.312", "Cd 0.006 0.380 54.631", "Te 2.325 2.016 54.588", "Cd 2.325 3.650 56.918", "Te 0.006 5.287 56.929", "Cd 0.006 0.377 59.241", "Te 2.325 2.014 59.241"]}, "notes_on_the_results": {"doubts": ["In HSE06 the DFT code warned of excitonic_instability. That is a numerical caution on a cell with little or no gap, and not a finding.", "This boundary is only metastable. In the neutral, unstrained crystal its r²SCAN energy exceeds that of two free faces on its plane."]}, "run_times": ["r²SCAN relaxation of the perfect crystal, in the DFT code (2 atoms): 9 s on 8 vCPUs (AMD EPYC).", "a search of a boundary's structures on the learned potential PET-MAD (52 atoms): 56 s on 16 vCPUs (AMD EPYC).", "r²SCAN relaxation of a fault, with single points of it and of the perfect crystal, in the DFT code (52 atoms): 870 s on 16 vCPUs (AMD EPYC).", "r²SCAN relaxation of a fault under its strain or carriers, with single points of it and of the perfect crystal, in the DFT code, in which at least one calculation stopped for want of memory (52 atoms): 1,854 s on 16 vCPUs (AMD EPYC).", "HSE06 single points on r²SCAN's structures, in the DFT code (52 atoms): 3,071 s on 32 vCPUs (Intel Xeon).", "PBEsol search for the perfect crystal's volume, in the DFT code (2 atoms): 4 s on 8 vCPUs (AMD EPYC).", "PBEsol single points on r²SCAN's structures, in the DFT code (52 atoms): 1,266 s on 32 vCPUs (Intel Xeon).", "LDA search for the perfect crystal's volume, in the DFT code (2 atoms): 3 s on 8 vCPUs (AMD EPYC).", "LDA single points on r²SCAN's structures, in the DFT code (52 atoms): 1,465 s on 32 vCPUs (Intel Xeon)."]}